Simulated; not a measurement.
{"property": "how strain changes a point defect's energies", "host": "β-Ga2O3", "formula": "Ga2O3", "defect": "Hf on a site of Ga paired with an interstitial H", "symbol": "Hf_Ga–H_i", "method": "Plane-wave PAW DFT, in a supercell of 170 sites with one k-point away from Γ, Gaussian smearing of 0.01 eV and no symmetry, at 0 K and without vibrations, dispersion or spin–orbit coupling. Each charge starts from its own lowest site, structure and spin, which a search of many sites, rebonded shapes and random moves had found in r²SCAN and HSE06, without strain and with an older build. HSE06 relaxed the atoms to 0.005 eV/Å without strain, and to 0.01 at each strain of the series. DD-r²SCAN and r²SCAN each moved the atoms again, without strain. Each method has its own lattice and elastic constants, and its cutoff's middle is 510 eV in HSE06, 570 eV in DD-r²SCAN and 570 eV in r²SCAN. DD-r²SCAN is a dielectric-dependent global hybrid on r²SCAN, whose 26.5% of exact exchange is the inverse of r²SCAN's optical permittivity. G₀W₀ gives only the slope of the host's gap, on r²SCAN's orbitals and lattice and among 4×2×2 k-points, and warned that its gap or screening isn't converged. Each relaxed cell was searched for lower electronic states. A strained one starts from the unstrained structure and magnetic order, so another form may come lower under strain. Dipoles come from the stress less the perfect supercell's, averaged over the defect's own symmetry. Charged formation energies have Kumagai and Oba's correction, with r²SCAN's static permittivity and its slope in the strain. Their dipoles take the band edge's own slope, in place of the program's estimated offset.", "known_error": "Against measurements, and as a share of their mean size, HSE06 missed the volumes of 12 dopants in Si, Ge, GaAs and diamond by 20% on average, the pressure shifts of 16 levels in Si, Ge, GaAs and InP by 19%, and the traceless dipoles of 6 defects in Si and diamond by 26%, with every clear sign right. Most of those levels' shifts are largely the band's own. No other host was checked, and so no oxide or nitride.", "definitions": "Strain and stress are positive in tension. The conventional cell's a lies along x and its b in the plane of x and y, and tensors are listed as xx, yy, zz, yz, xz and xy. The elastic dipole is minus the formation energy's slope in the strain, with the atoms' chemical potentials fixed. The relaxation volume is that energy's slope in the pressure, where 1 Å³ is 6.24 meV/GPa. It's the crystal's change of volume at a fixed number of sites. An atom's listed neighbours are only its nearest, and may leave out bonds that are over about a tenth longer. A charged defect's values depend on where its electrons go, and have the Fermi level tied to the valence band's top unless they name the conduction band. Where a strain splits either edge, dipoles and slopes take its mean, while the series takes the highest valence state and the lowest conduction one. Under biaxial strain the crystal is a film on the named plane with a free face, and under uniaxial stress a bar along the named direction with free sides, both by linear elasticity. The values hold only for the printed form and its copies under the host's symmetry. Any form on an unlike site or along an unlike bond wasn't strained, though it can lie close in energy and have slopes of the other sign.", "notes": ["At the charge +2: In the search this pair lay above its separated parts at every Fermi level, so it isn't bound, and would last only while they can't move."], "host_crystal": {"space_group": "C2/m", "a_b_c_Å": {"HSE06": [12.279, 3.042, 5.808], "DD-r²SCAN": [12.163, 3.017, 5.77], "r²SCAN": [12.256, 3.04, 5.809]}, "β_in_HSE06_degrees": 103.8, "volume_per_atom_Å3": {"HSE06": 10.53, "DD-r²SCAN": 10.28, "r²SCAN": 10.51}, "bulk_modulus_GPa": {"HSE06": 181, "DD-r²SCAN": 197, "r²SCAN": 181}, "elastic_constants_in_HSE06_GPa": {"C11": 246, "C12": 127, "C13": 135, "C15": -19, "C22": 357, "C23": 81, "C25": 14, "C33": 358, "C35": 8, "C44": 52, "C46": 18, "C55": 76, "C66": 99}, "band_gap_eV": {"HSE06": 4.19, "DD-r²SCAN": 5.74, "r²SCAN": 3.02}, "gap_under_pressure_meV_per_GPa": {"HSE06": 46.3, "DD-r²SCAN": 44.7, "r²SCAN": 45.0, "G₀W₀": 53.8}, "dipole_to_add_per_unit_charge_for_the_conduction_band_in_HSE06_eV": [8.4, 7.8, 9.0, 0.0, -0.6, 0.0]}, "states": [{"charge": 2, "net_spin_μB": 0, "structure_in_HSE06": {"point_group_within_0.1_Å": "m", "in_words": "One Hf has 6 O at 2.01 to 2.13 Å, and lies on a site of Ga, which in the perfect crystal has 6 neighbours at a mean 2.00 Å. One H lies between the sites, with 1 O at 0.96 Å.", "nearest_atoms_Å": ["Hf -0.93 0.00 1.09", "H 0.95 0.00 -1.09", "O 1.91 0.00 -1.18", "O -2.90 0.00 0.72", "O -0.50 1.55 -0.15", "O -0.50 -1.55 -0.15", "O -1.03 -1.55 2.54", "O -1.03 1.55 2.53", "O 1.09 0.00 1.80"]}, "Bader_charges_and_volumes_in_HSE06": "Hf +2.78 e and 9.6 Å³; H +0.58 e and 1.8 Å³; the perfect host's Ga +2.01 e and 7.7 Å³; the perfect host's O -1.34 e and 12.4 Å³", "elastic_dipole_eV": {"HSE06": [11.1, 14.0, 13.2, 0.0, 1.8, 0.0], "DD-r²SCAN": [12.3, 15.4, 14.1, 0.0, 2.1, 0.0], "r²SCAN": [10.6, 13.5, 13.0, 0.0, 1.5, 0.0]}, "relaxation_volume_Å3": {"HSE06": 11.1, "DD-r²SCAN": 11.2, "r²SCAN": 10.8}, "relaxation_volume_with_the_Fermi_level_at_the_conduction_band_Å3": {"HSE06": 26.0, "DD-r²SCAN": 25.5, "r²SCAN": 25.2}, "slopes_of_the_formation_energy": {"meV_per_%_of_biaxial_strain": {"(0 0 1)": {"HSE06": -173, "DD-r²SCAN": -192, "r²SCAN": -162}}, "meV_per_%_of_strain_under_uniaxial_stress": {"[1 0 0]": {"HSE06": -34, "DD-r²SCAN": -41, "r²SCAN": -29}}}}, {"charge": 0, "net_spin_μB": 0, "structure_in_HSE06": {"point_group_within_0.1_Å": "m", "in_words": "One Hf has 1 H at 2.03 Å, 4 O at 2.04 to 2.08 Å and 2 O at 2.27 Å, and lies 0.27 Å from a site of Ga, which in the perfect crystal has 6 neighbours at a mean 2.00 Å. One H lies between the sites, with 2 Ga at 1.86 Å, 1 Hf at 2.03 Å and 3 O at 2.14 to 2.22 Å. The host's other largest moves are O by 0.30 Å.", "nearest_atoms_Å": ["Hf -0.34 0.00 0.96", "H 0.32 0.00 -0.96", "Ga -0.53 1.46 -1.74", "Ga -0.53 -1.46 -1.74", "O -0.15 1.82 0.06", "O -0.15 -1.82 0.07", "O -2.40 0.00 0.82", "O 1.55 0.00 1.83", "O 2.53 0.00 -1.18", "O -0.57 -1.52 2.62", "O -0.57 1.53 2.62"]}, "Bader_charges_and_volumes_in_HSE06": "Hf +2.70 e and 9.8 Å³; H -0.53 e and 5.5 Å³", "elastic_dipole_eV": {"HSE06": [14.1, 15.3, 10.2, 0.0, 0.3, 0.0], "DD-r²SCAN": [15.5, 16.8, 11.1, 0.0, 0.4, 0.0], "r²SCAN": [14.1, 15.1, 10.1, 0.0, 0.5, 0.0]}, "relaxation_volume_Å3": {"HSE06": 11.9, "DD-r²SCAN": 11.9, "r²SCAN": 11.8}, "slopes_of_the_formation_energy": {"meV_per_%_of_biaxial_strain": {"(0 0 1)": {"HSE06": -232, "DD-r²SCAN": -253, "r²SCAN": -229}}, "meV_per_%_of_strain_under_uniaxial_stress": {"[1 0 0]": {"HSE06": -64, "DD-r²SCAN": -72, "r²SCAN": -65}}}}], "levels": [{"transition": "(+2/0)", "above_the_valence_band_eV": {"HSE06": 3.85, "DD-r²SCAN": 4.58, "r²SCAN": 2.92}, "growth_of_its_distance_from_the_valence_band_meV_per_GPa": {"HSE06": 2, "DD-r²SCAN": 2, "r²SCAN": 3}, "growth_of_its_distance_from_the_conduction_band_meV_per_GPa": {"HSE06": 44, "DD-r²SCAN": 42, "r²SCAN": 42}}], "agreement_of_the_methods": "Each of the defect's volumes and slopes has 3 methods. Of the 8 that aren't close to zero, they agree on every sign, and their range is a median 7% of the largest size. They agree on the order of the charges' volumes.", "series_in_HSE06": {"hydrostatic_pressure": {"volume_change_%": [-1.5, 0.0, 1.5], "pressure_GPa": [2.8, 0.0, -2.63], "band_gap_eV": [4.316, 4.19, 4.065], "charge_+2": {"change_in_formation_energy_meV": [192, 0, -187], "the_same_at_the_conduction_band_meV": [444, 0, -438], "mean_distance_from_Hf_to_its_6_nearest_O_Å": [2.069, 2.075, 2.082], "mean_distance_from_H_to_its_1_nearest_O_Å": [0.962, 0.962, 0.962]}, "charge_0": {"change_in_formation_energy_meV": [204, 0, -197], "mean_distance_from_Hf_to_its_1_nearest_H_Å": [2.019, 2.033, 2.047], "mean_distance_from_H_to_its_2_nearest_Ga_Å": [1.846, 1.858, 1.869]}, "(+2/0)_above_the_valence_band_eV": [3.857, 3.851, 3.846]}, "biaxial_strain_on_(0 0 1)": {"strain_%": [-2.0, -1.0, 0.0, 1.0, 2.0], "stress_GPa": [-7.17, -3.62, 0.0, 3.62, 7.17], "volume_change_per_unit_strain": 1.39, "band_gap_eV": [4.386, 4.293, 4.19, 4.038, 3.861], "rise_of_the_valence_top_beyond_its_mean_slope_meV": [-2, -1, 0, 41, 98], "charge_+2": {"change_in_formation_energy_meV": [348, 173, 0, -90, -144], "the_same_at_the_conduction_band_meV": [739, 379, 0, -394, -802], "mean_distance_from_Hf_to_its_6_nearest_O_Å": [2.064, 2.069, 2.075, 2.081, 2.087], "mean_distance_from_H_to_its_1_nearest_O_Å": [0.962, 0.962, 0.962, 0.962, 0.962]}, "charge_0": {"change_in_formation_energy_meV": [477, 236, 0, -230, -454], "mean_distance_from_Hf_to_its_1_nearest_H_Å": [2.09, 2.059, 2.033, 2.013, 1.995], "mean_distance_from_H_to_its_2_nearest_Ga_Å": [1.796, 1.827, 1.858, 1.888, 1.918]}, "(+2/0)_above_the_valence_band_eV": [3.916, 3.882, 3.851, 3.781, 3.696]}, "uniaxial_stress_along_[1 0 0]": {"strain_%": [-1.0, 0.0, 1.0], "stress_GPa": [-1.6, 0.0, 1.59], "volume_change_per_unit_strain": 0.39, "band_gap_eV": [4.221, 4.19, 4.157], "charge_+2": {"change_in_formation_energy_meV": [32, 0, -27], "the_same_at_the_conduction_band_meV": [94, 0, -94], "mean_distance_from_Hf_to_its_6_nearest_O_Å": [2.074, 2.075, 2.076], "mean_distance_from_H_to_its_1_nearest_O_Å": [0.962, 0.962, 0.962]}, "charge_0": {"change_in_formation_energy_meV": [67, 0, -61], "mean_distance_from_Hf_to_its_1_nearest_H_Å": [2.027, 2.033, 2.04], "mean_distance_from_H_to_its_2_nearest_Ga_Å": [1.861, 1.858, 1.854]}, "(+2/0)_above_the_valence_band_eV": [3.868, 3.851, 3.834]}}, "run_times": ["HSE06 relaxation and search for lower states of the perfect supercell, in the DFT code (170 atoms): 29 s on one H200.", "HSE06 relaxation and search for lower states, in the DFT code, 2 runs (171 atoms): 32 to 33 s each on one H100.", "HSE06 relaxations and searches for lower states under strain of the perfect supercell, in the DFT code, 2 runs (170 atoms): 53 to 57 s each on one H200.", "HSE06 relaxations and searches for lower states under strain of the perfect supercell, in the DFT code (170 atoms): 91 s on one H100.", "HSE06 relaxations and searches for lower states under strain, in the DFT code, 2 runs (171 atoms): 209 to 213 s each on one H100.", "DD-r²SCAN relaxation and search for lower states of the perfect supercell, in the DFT code (170 atoms): 42 s on one H200.", "DD-r²SCAN relaxation and search for lower states, in the DFT code, 2 runs (171 atoms): 44 to 57 s each on one H100.", "r²SCAN relaxation and search for lower states of the perfect supercell, in the DFT code (170 atoms): 139 s on 8 vCPUs (AMD EPYC).", "r²SCAN relaxation and search for lower states, in the DFT code, 2 runs (171 atoms): 258 to 952 s each on 8 vCPUs (AMD EPYC 9755, Intel Xeon)."]}